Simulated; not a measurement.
{"material": "amorphous Al₅₀Ta₃₀Si₂₀ oxide", "family": "silicate, aluminate and oxynitride glasses", "design": {"Al": 50, "Mg": 0, "Sr": 0, "La": 0, "Y": 0, "Sc": 0, "Ta": 30, "Ti": 0, "nitrogen": 0}, "nominal_atomic_percent": {"Al": 17.24, "Ta": 10.35, "Si": 6.9, "O": 65.52}, "method": "One small cell of this glass, which a learned potential quenched from the melt. r²SCAN in the DFT code relaxed the atoms without spin, in a cell whose volume the potential had set, and HSE06 was run on the result. A gap lies between a cell's highest filled and lowest empty levels at Γ, so tail and defect states count. The formation energy is from the elements' crystals and O₂ and N₂ molecules, with no correction. The quench is many orders of magnitude faster than any real melt's, and the glass has no hydrogen or pores, so a deposited film may be denser or lighter. This composition may crystallise or unmix when it is really melted.", "check_against_measurements": "None of these values has been checked against measurements.", "atoms_in_the_cell": {"Al": 14, "O": 51, "Si": 5, "Ta": 8}, "shows_crystalline_order": false, "formation_energy_ev_per_atom": -3.02, "r2scan_gap_ev": 4.035, "hse06_gap_ev": 5.225, "relaxation": {"converged": true, "steps": 6, "energy_change_ev": -0.171, "largest_force_left_ev_per_angstrom": 0.055}, "structure_from_the_learned_potential": {"cubic_cell_side_angstrom": 10.217, "positions_angstrom": {"Al": [[2.771, 6.998, 8.838], [7.862, 7.679, 4.817], [0.021, 5.667, 8.921], [5.275, 5.265, 8.801], [5.167, 7.093, 3.324], [6.319, 9.758, 2.419], [7.862, 0.871, 7.545], [9.117, 2.409, 5.785], [1.903, 4.808, 6.633], [2.33, 0.088, 8.092], [5.278, 8.077, 0.15], [9.264, 0.845, 1.547], [8.101, 10.216, 4.32], [7.871, 5.231, 0.555]], "O": [[0.394, 1.521, 2.405], [4.023, 7.693, 4.561], [5.011, 3.744, 7.963], [9.111, 6.369, 4.473], [9.145, 4.598, 9.766], [6.652, 6.379, 4.134], [0.537, 4.486, 7.717], [4.644, 5.673, 2.443], [8.064, 6.951, 0.759], [0.919, 7.606, 3.101], [7.935, 0.678, 2.732], [4.362, 6.72, 9.559], [1.491, 5.108, 4.962], [1.01, 1.184, 8.491], [3.672, 1.215, 8.559], [6.894, 8.968, 3.976], [4.876, 1.821, 5.361], [5.25, 2.309, 0.614], [4.262, 9.496, 10.119], [6.219, 6.006, 7.563], [2.814, 6.28, 7.188], [2.948, 10.069, 6.409], [8.072, 0.937, 5.765], [4.991, 0.516, 3.011], [4.886, 8.252, 7.156], [7.478, 8.036, 6.47], [3.701, 4.367, 0.295], [2.304, 8.582, 8.374], [1.42, 10.035, 4.024], [6.669, 10.044, 0.625], [5.015, 3.131, 3.156], [8.515, 9.811, 8.461], [6.608, 8.102, 9.08], [8.098, 3.635, 5.071], [9.515, 9.449, 0.851], [6.265, 4.845, 10.168], [7.17, 4.463, 2.087], [0.374, 2.105, 4.973], [1.334, 7.971, 5.63], [5.522, 8.129, 1.919], [9.305, 8.938, 4.567], [9.675, 7.289, 8.793], [1.867, 5.109, 2.039], [1.645, 5.948, 9.775], [8.899, 2.374, 7.553], [2.765, 3.29, 6.635], [9.559, 4.672, 2.729], [9.096, 1.878, 0.13], [6.225, 1.186, 8.11], [1.325, 3.409, 10.213], [2.762, 1.958, 3.676]], "Si": [[2.149, 4.667, 0.524], [0.683, 8.667, 4.334], [6.342, 7.591, 7.491], [4.379, 1.766, 3.781], [1.222, 1.415, 3.764]], "Ta": [[3.219, 8.211, 6.17], [7.967, 4.938, 3.796], [10.191, 2.622, 9.081], [5.199, 4.138, 1.562], [5.353, 0.794, 9.805], [8.597, 8.456, 9.787], [4.261, 2.338, 7.085], [0.749, 5.741, 3.426]]}}, "structure_relaxed_by_dft": {"cubic_cell_side_angstrom": 10.217, "positions_angstrom": {"Al": [[2.762, 7.006, 8.82], [7.872, 7.651, 4.828], [10.212, 5.678, 8.904], [5.275, 5.283, 8.773], [5.191, 7.152, 3.329], [6.349, 9.79, 2.403], [7.847, 0.873, 7.544], [9.095, 2.403, 5.769], [1.917, 4.804, 6.634], [2.346, 0.106, 8.119], [5.26, 8.074, 0.135], [9.312, 0.814, 1.547], [8.103, 10.187, 4.332], [7.85, 5.232, 0.529]], "O": [[0.461, 1.495, 2.367], [4.041, 7.758, 4.552], [4.991, 3.767, 7.943], [9.109, 6.313, 4.482], [9.136, 4.59, 9.75], [6.657, 6.374, 4.143], [0.54, 4.513, 7.705], [4.686, 5.725, 2.421], [8.083, 6.937, 0.737], [0.84, 7.574, 3.121], [7.988, 0.664, 2.747], [4.349, 6.73, 9.537], [1.483, 5.071, 4.957], [1.003, 1.192, 8.524], [3.67, 1.25, 8.568], [6.906, 8.941, 3.961], [4.905, 1.86, 5.372], [5.222, 2.308, 0.628], [4.288, 9.514, 10.082], [6.255, 6.008, 7.568], [2.839, 6.253, 7.196], [2.962, 10.104, 6.418], [8.045, 0.934, 5.761], [5.032, 0.538, 3.039], [4.906, 8.245, 7.125], [7.495, 8.023, 6.479], [3.672, 4.376, 0.32], [2.326, 8.584, 8.315], [1.409, 10.002, 4.039], [6.715, 10.113, 0.617], [4.946, 3.169, 3.15], [8.519, 9.835, 8.477], [6.609, 8.109, 9.086], [8.04, 3.62, 5.074], [9.514, 9.416, 0.851], [6.233, 4.861, 10.162], [7.165, 4.437, 2.072], [0.339, 2.065, 4.94], [1.37, 7.925, 5.628], [5.553, 8.168, 1.897], [9.307, 8.909, 4.606], [9.705, 7.318, 8.78], [1.818, 5.123, 2.044], [1.636, 5.955, 9.763], [8.909, 2.381, 7.549], [2.744, 3.248, 6.639], [9.537, 4.6, 2.784], [9.104, 1.875, 0.134], [6.205, 1.193, 8.095], [1.3, 3.412, 0.003], [2.771, 1.92, 3.735]], "Si": [[2.116, 4.679, 0.522], [0.684, 8.635, 4.363], [6.348, 7.593, 7.496], [4.394, 1.776, 3.805], [1.238, 1.38, 3.76]], "Ta": [[3.231, 8.248, 6.18], [7.929, 4.906, 3.795], [10.175, 2.63, 9.09], [5.169, 4.159, 1.562], [5.384, 0.808, 9.816], [8.599, 8.452, 9.776], [4.261, 2.348, 7.091], [0.708, 5.722, 3.454]]}}, "run_times": ["a learned potential's quench at 7 K/ps in LAMMPS, 4 melts to a run, 4 runs (398 to 400 atoms): 3,467 to 3,906 s each on 4 vCPUs (AMD EPYC).", "a learned potential's quench of 6 small cells in LAMMPS (81 atoms): 228 s on 4 vCPUs (AMD EPYC).", "r²SCAN relaxation, 6 runs (78 to 81 atoms): 26 to 47 s each on 16 vCPUs (AMD EPYC, Intel Xeon).", "r²SCAN single point, 6 runs (78 to 81 atoms): 5 to 17 s each on 16 vCPUs (AMD EPYC, Intel Xeon).", "HSE06 single point, 6 runs (78 to 81 atoms): 14 to 62 s each on 16 vCPUs (AMD EPYC, Intel Xeon)."]}